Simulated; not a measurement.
{"formula": "Ti4Bi2P", "space_group": "I4/mcm", "property": "Bader charges", "method": {"name": "r²SCAN, with Bader's analysis of the density", "program": "our DFT code", "known_error": "In our tests on over 100 crystals, our DFT code's and VASP's mean charges of an element differed by 0.01 e in the median, and by about 0.3 e at most, in perchlorates, where our DFT code's match a calculation with all the electrons."}, "notes": ["A Bader charge is not an oxidation state: in a salt it's usually smaller, and in an alloy it also counts how the atoms share the space.", "Our own script averages the atoms' charges, and gives any maximum of the density on a bond between two like atoms of a non-metal or metalloid to those atoms.", "Electrons between the atoms, as in an electride, count as an atom's unless the density has a maximum there.", "The values leave out spin–orbit coupling."], "structure": {"cell": {"a": 10.45, "c": 4.88}, "sites": [["Ti", "16k", 0.0788, 0.1933, 0], ["Bi", "8h", 0.1414, 0.6414, 0], ["P", "4a", 0, 0, 0.25]], "relaxed_in": "r²SCAN", "starting_structure": "a guess, made by putting other elements into another crystal's structure, and relaxing or resizing it with learned potentials"}, "values": {"mean_charges_e": {"Ti": 1.04, "Bi": -1.17, "P": -1.82}, "mean_basin_volumes_Å3": {"Ti": 12.2, "Bi": 33.3, "P": 17.8}}, "ground_state": {"method": "r²SCAN", "program": "our DFT code", "energy_above_hull_meV_per_atom": 1, "magnetic_order": "none"}, "run_times": {"this_property": ["Our DFT code, r²SCAN single point with Bader charges (14 atoms, 320 k-points): 44 s on 4 vCPUs (AMD EPYC)."]}}